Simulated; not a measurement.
{"series": "Wet etching by F⁻, with 1 further water molecule: SiF₃ bound to N", "what_changes": "the group that leaves", "about": "These values are gathered from the members' own records, and the series may have further members that aren't given here. A pair of members is compared in the methods that have both. The methods disagree on it if two put it in opposite orders, each by more than any stated margin, and it's otherwise too close to tell if one is within that margin. Signs are counted likewise. A percentage is null where the mean size is within the margin. Agreement between methods doesn't show that they're right.", "quantities": [{"quantity": "the free-energy barrier at 25 °C, in kJ/mol, as the largest rise from the separate reactants, their complex or an intermediate", "methods_and_checks": ["Each cluster is a free molecule, whose name gives the bond that breaks after a dash, or as atoms 1 and 2 of its SMILES, and one step's rate isn't a film's etch rate. The functionals' values are def2-TZVPD single points by PySCF 2.15.1, in SMD water unless another continuum is named, on B3LYP-D4's structures, which a learned potential proposed, and with B3LYP-D4's vibrations. Any CCSD(T) is Psi4 1.11's DLPNO, with MP2's correction to the basis limit and ωB97M-V's solvation. The separate reactants are the cluster alone, and the etchant with its waters, each at 1 mol/L but for water, which is pure. Every method's barrier is along the path whose top is the lowest found by ωB97M-V, though it may start from a minimum beside that path, and every method's highest free energy is on that same path, which needn't be the lowest by the other methods. These calculations missed their check against measurements. ωB97M-V's barriers are 13 kJ/mol (17%) off on average for molecules in water, and order 49 of 53 clearly different pairs rightly, but its differences are about as far off as the measured ones are large. Against films' etch rates it's 27 kJ/mol (30%) off for Si, Ge and their compounds, and 44 (54%) too low for metals' oxides. It orders only 24 of 35 clear pairs of films rightly, and wrongly makes nitride faster than silica in dilute HF, and Ge slower than Si in H₂O₂.", "The continuum alone hydrates a small ion too weakly, so with few waters the separate reactants lie too high, by tens of kJ/mol where there are none, and the levels above them are too low. The barrier can still be much higher, with so little water to carry a proton or hydrate the group that leaves."], "members": [{"member": "SiF₃–NHSiH₃", "note": "Associative. Its record lists a doubt.", "ωB97M-V": 70.5, "PBE0-D3(BJ)": 66.6, "r²SCAN-D4": 59.6, "LC-ωPBE-D3(BJ)": 67.2, "CCSD(T)": 79.1, "ωB97M-V in C-PCM": 67.8}, {"member": "SiF₃–N(SiH₃)₂", "note": "Associative.", "ωB97M-V": 73.3, "PBE0-D3(BJ)": 69.7, "r²SCAN-D4": 61.7, "LC-ωPBE-D3(BJ)": 70.0, "CCSD(T)": 81.5, "ωB97M-V in C-PCM": 70.1}], "agreement": {"margin": 4.0, "all methods": {"on_each_member's_sign": {"agree": 2, "disagree": 0}, "on_each_pair's_order": {"agree": 0, "disagree": 0, "too_close_to_tell": 1}}, "PBE0-D3(BJ) against ωB97M-V": {"on_each_member's_sign": {"agree": 2, "disagree": 0}, "on_each_pair's_order": {"agree": 0, "disagree": 0, "too_close_to_tell": 1}, "mean_difference": -3.75, "mean_absolute_difference_as_percent_of_the_mean_size": 5.2, "mean_absolute_difference_in_changes_between_members_as_percent_of_their_mean_size": null}, "r²SCAN-D4 against ωB97M-V": {"on_each_member's_sign": {"agree": 2, "disagree": 0}, "on_each_pair's_order": {"agree": 0, "disagree": 0, "too_close_to_tell": 1}, "mean_difference": -11.2, "mean_absolute_difference_as_percent_of_the_mean_size": 15.6, "mean_absolute_difference_in_changes_between_members_as_percent_of_their_mean_size": null}, "LC-ωPBE-D3(BJ) against ωB97M-V": {"on_each_member's_sign": {"agree": 2, "disagree": 0}, "on_each_pair's_order": {"agree": 0, "disagree": 0, "too_close_to_tell": 1}, "mean_difference": -3.3, "mean_absolute_difference_as_percent_of_the_mean_size": 4.6, "mean_absolute_difference_in_changes_between_members_as_percent_of_their_mean_size": null}, "CCSD(T) against ωB97M-V": {"on_each_member's_sign": {"agree": 2, "disagree": 0}, "on_each_pair's_order": {"agree": 0, "disagree": 0, "too_close_to_tell": 1}, "mean_difference": 8.4, "mean_absolute_difference_as_percent_of_the_mean_size": 11.7, "mean_absolute_difference_in_changes_between_members_as_percent_of_their_mean_size": null}, "ωB97M-V in C-PCM against ωB97M-V": {"on_each_member's_sign": {"agree": 2, "disagree": 0}, "on_each_pair's_order": {"agree": 0, "disagree": 0, "too_close_to_tell": 1}, "mean_difference": -2.95, "mean_absolute_difference_as_percent_of_the_mean_size": 4.1, "mean_absolute_difference_in_changes_between_members_as_percent_of_their_mean_size": null}}}, {"quantity": "the path's highest free energy above the separate reactants at 25 °C, in kJ/mol", "methods_and_checks": ["Each cluster is a free molecule, whose name gives the bond that breaks after a dash, or as atoms 1 and 2 of its SMILES, and one step's rate isn't a film's etch rate. The functionals' values are def2-TZVPD single points by PySCF 2.15.1, in SMD water unless another continuum is named, on B3LYP-D4's structures, which a learned potential proposed, and with B3LYP-D4's vibrations. Any CCSD(T) is Psi4 1.11's DLPNO, with MP2's correction to the basis limit and ωB97M-V's solvation. The separate reactants are the cluster alone, and the etchant with its waters, each at 1 mol/L but for water, which is pure. Every method's barrier is along the path whose top is the lowest found by ωB97M-V, though it may start from a minimum beside that path, and every method's highest free energy is on that same path, which needn't be the lowest by the other methods. These calculations missed their check against measurements. ωB97M-V's barriers are 13 kJ/mol (17%) off on average for molecules in water, and order 49 of 53 clearly different pairs rightly, but its differences are about as far off as the measured ones are large. Against films' etch rates it's 27 kJ/mol (30%) off for Si, Ge and their compounds, and 44 (54%) too low for metals' oxides. It orders only 24 of 35 clear pairs of films rightly, and wrongly makes nitride faster than silica in dilute HF, and Ge slower than Si in H₂O₂.", "The continuum alone hydrates a small ion too weakly, so with few waters the separate reactants lie too high, by tens of kJ/mol where there are none, and the levels above them are too low. The barrier can still be much higher, with so little water to carry a proton or hydrate the group that leaves."], "members": [{"member": "SiF₃–NHSiH₃", "ωB97M-V": 6.9, "PBE0-D3(BJ)": 9.2, "r²SCAN-D4": 2.4, "LC-ωPBE-D3(BJ)": 12.2, "CCSD(T)": 7.9, "ωB97M-V in C-PCM": 7.7}, {"member": "SiF₃–N(SiH₃)₂", "ωB97M-V": 30.2, "PBE0-D3(BJ)": 33.9, "r²SCAN-D4": 28.5, "LC-ωPBE-D3(BJ)": 35.4, "CCSD(T)": 32.6, "ωB97M-V in C-PCM": 33.3}], "agreement": {"margin": 4.0, "all methods": {"on_each_member's_sign": {"agree": 1, "disagree": 0, "too_close_to_tell": 1}, "on_each_pair's_order": {"agree": 1, "disagree": 0}}, "PBE0-D3(BJ) against ωB97M-V": {"on_each_member's_sign": {"agree": 2, "disagree": 0}, "on_each_pair's_order": {"agree": 1, "disagree": 0}, "mean_difference": 3.0, "mean_absolute_difference_as_percent_of_the_mean_size": 16.2, "mean_absolute_difference_in_changes_between_members_as_percent_of_their_mean_size": 6.0}, "r²SCAN-D4 against ωB97M-V": {"on_each_member's_sign": {"agree": 1, "disagree": 0, "too_close_to_tell": 1}, "on_each_pair's_order": {"agree": 1, "disagree": 0}, "mean_difference": -3.1, "mean_absolute_difference_as_percent_of_the_mean_size": 16.7, "mean_absolute_difference_in_changes_between_members_as_percent_of_their_mean_size": 12.0}, "LC-ωPBE-D3(BJ) against ωB97M-V": {"on_each_member's_sign": {"agree": 2, "disagree": 0}, "on_each_pair's_order": {"agree": 1, "disagree": 0}, "mean_difference": 5.25, "mean_absolute_difference_as_percent_of_the_mean_size": 28.3, "mean_absolute_difference_in_changes_between_members_as_percent_of_their_mean_size": 0.4}, "CCSD(T) against ωB97M-V": {"on_each_member's_sign": {"agree": 2, "disagree": 0}, "on_each_pair's_order": {"agree": 1, "disagree": 0}, "mean_difference": 1.7, "mean_absolute_difference_as_percent_of_the_mean_size": 9.2, "mean_absolute_difference_in_changes_between_members_as_percent_of_their_mean_size": 6.0}, "ωB97M-V in C-PCM against ωB97M-V": {"on_each_member's_sign": {"agree": 2, "disagree": 0}, "on_each_pair's_order": {"agree": 1, "disagree": 0}, "mean_difference": 1.95, "mean_absolute_difference_as_percent_of_the_mean_size": 10.5, "mean_absolute_difference_in_changes_between_members_as_percent_of_their_mean_size": 9.9}}}]}